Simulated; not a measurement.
{"formula": "Sr8NiMn2N8", "space_group": "C2/m", "property": "magnetic ground state among collinear orders", "method": {"name": "r²SCAN", "program": "dft", "known_error": "On metals of V to Ni other than oxides and halides in our tests, it told rightly whether a magnet has a net moment or is an antiferromagnet in 82 of 96, made strong magnets' net moments 14% too large on average, and gave moments to 13 of 22 that have no magnetic order. Its competing phases and elements may have used any of our builds. Put on one zero, their energies agreed within 0.13 meV per atom in nine of ten, but about one magnetic run in fifty ended in another state."}, "notes": ["The moments are spins alone, and a site's is that within a sphere whose radius is about 0.4 of its atom's shortest bond.", "A label such as N1 counts that element's sites, in the structure's order.", "The polarisation is averaged over about 0.1 eV.", "r²SCAN can give a metal moments that are too large, or that the real one lacks, and can choose the wrong order."], "caution": "Some of these results are doubtful; see the notes after them.", "structure": {"cell": {"a": 18.569, "b": 5.319, "c": 7.49, "beta": 105.53}, "sites": [["Sr", "4i", 0.0988, 0, 0.4627], ["Sr", "4i", 0.1667, 0, 0.969], ["Sr", "4i", 0.2984, 0, 0.6932], ["Sr", "4i", 0.4731, 0, 0.2448], ["Ni", "2a", 0, 0, 0], ["Mn", "4i", 0.313, 0, 0.2939], ["N", "4i", 0.0229, 0, 0.7867], ["N", "4i", 0.2227, 0, 0.3267], ["N", "4i", 0.3245, 0, 0.0725], ["N", "4i", 0.3936, 0, 0.4885]], "relaxed_in": "r²SCAN", "starting_structure": "a guess, made by putting other elements into another crystal's structure, and relaxing or resizing it with learned potentials"}, "values": {"magnetic_order": "ferrimagnetic", "kind_of_order_is_decided_in_this_method": false, "net_moment_μB_per_formula_unit": 2.0, "magnetisation_T": 0.065, "site_moments_μB": {"Ni": -0.91, "Mn": 1.38, "N1": -0.26, "N3": -0.03}, "spin_polarisation_at_fermi_level_percent": 100, "whole_band_gap_of_the_insulating_spin_eV": 1.08, "list_of_orders": [{"order": "the ground state's order (spins opposed in none of the Mn–Mn pairs at 5.09 Å, none at 5.14 Å and all of the Mn–Ni pairs at 5.30 Å)", "energy_meV_per_magnetic_atom": -4.1}, {"order": "spins opposed in none of the Mn–Mn pairs at 5.09 Å, all at 5.14 Å and all of the Mn–Ni pairs at 5.30 Å", "energy_meV_per_magnetic_atom": -3.9}, {"order": "spins opposed in all of the Mn–Mn pairs at 5.09 Å, all at 5.14 Å and half of the Mn–Ni pairs at 5.30 Å", "energy_meV_per_magnetic_atom": -3.9}, {"order": "parallel spins", "energy_meV_per_magnetic_atom": 0}]}, "ground_state": {"method": "r²SCAN", "program": "dft", "energy_above_hull_meV_per_atom": 0}, "notes_on_the_results": {"notes": ["By their coarse meshes of k-points, the list's energies can be several meV off.", "The magnetic order is undecided, since the lowest states are too close to rank with confidence. One of them has a net moment of 1.6 μB per formula unit, and the values are for another. Spins are parallel out to 5.14 Å, and opposed in all of the Mn–Ni pairs at 5.30 Å and in none of the Mn–Mn pairs at 5.32 Å.", "This is the lowest state found from 21 collinear starts. The list's distances and energies, per Ni or Mn atom, are from rougher runs with fewer k-points, on the structure relaxed from parallel spins. With the full k-points, and relaxed only where that promised a gain, this state lies 4.2 meV per Ni or Mn atom below parallel spins. Relaxing this order promised next to no gain, so its structure is the one to which the parallel start relaxed. The list leaves out further states, from −3.5 up.", "It is a half-metal, with its gap in the minority spin.", "Without a U, r²SCAN may turn an insulating nitride with moments into a metal: in our tests HSE06 opened a gap of over 0.3 eV in 12 of 40 such metals."]}}